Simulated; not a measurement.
{"material": "Cmce Ta₃I₇(110) on Immm Sr₂PdO₃(001)", "family": "junctions of semiconductors and insulators", "design": {"substrate": "Sr2PdO3", "film": "Ta3I7", "fit": 1}, "method": "One abrupt interface between two stoichiometric slabs in vacuum, at 0 K, with the film strained to the substrate. Indices are on the axes of each space group's standard setting. Each crystal was relaxed beforehand in r²SCAN+rVV10 in VASP. The learned potential PET-MAD ranked its faces and endings, and with D3 chose the arrangement, and but for magnetic metals and some other magnets set the film's thinning and inner displacements and each slab's far face, which DFT holds as they are. r²SCAN+rVV10 in our DFT code (PAW, 480 eV, dipole correction) relaxed up to 6 Å on each side of the interface, and the same atoms of each slab alone, for up to three pairs of endings. The values are those of the pair with the highest work of separation less the cost of its two cuts, which is the potential's less what the bare slabs gain in DFT. Band edges are those of the unstrained bulk crystals in HSE06, plus any spin–orbit shift from r²SCAN in VASP, lined up by the atoms' potentials in each slab's middle, and followed to the interface along any field there.", "check_against_measurements": {"summary": "The valence offsets were compared with published measurements on 103 pairs, whatever face was measured, and the conduction offsets on 40, many of them derived from measured gaps. They were 0.91 and 0.93 eV off (root mean square). Half of the valence offsets were within 0.38 eV, but 19 missed by over 1 eV, and the worst by 3.9 eV. Sorted afterwards, those with a face that is said to be made neutral by a partly filled plane, or with a warning of a field, did no better than predicting no change, and those with a gap of over 6 eV were about 1.2 eV off. The work and the dipole are unchecked. About a fifth of the library was added after this comparison: most of its magnets, ordered alloys and semimetals, every crystal of over 24 atoms, and those with Pr, Nd or a noble gas.", "properties": {"valence offset": {"bar": "missed, with a mean error in a change of 0.92 eV, against a bar of 0.35 and 1.76 for predicting no change", "least_change_taken_as_resolved": "0.95 eV"}, "conduction offset": {"bar": "missed, with a mean error in a change of 0.70 eV, against a bar of 0.35 and 1.42 for predicting no change", "least_change_taken_as_resolved": "0.95 eV"}}}, "known_limit": "Our DFT code often warns that a k-mesh, which is shifted off Γ, lacks the crystal's symmetry. For 107 bulk crystals with that warning, the HSE06 gaps were within 0.1 eV of VASP's. Its effect on the slabs is untested.", "warnings": ["Only those faces of Ta₃I₇ that have small cells were tried, so it may have one of lower energy.", "Nothing tests how far the two crystals would react in time, or whether this interface could be grown. Other faces, endings or oxygen contents can give very different values."], "caution": "Some of these results are doubtful; see the notes after them.", "substrate": {"formula": "Sr2PdO3", "space_group": "Immm", "lattice_lengths_A": [3.518, 3.992, 12.779], "face": "(001)", "cells_in_the_ending": 1, "outer_planes_before_relaxing": "SrO, PdO at 2.0 Å", "on_the_relaxed_bare_face": "each element's outermost atom lies at a depth of 0.0 Å for O, 0.2 Å for Sr and 2.0 Å for Pd", "hse06_gap_eV": 2.03, "r2scan_rvv10_gap_without_spin_orbit_coupling_eV": 0.57, "spin_orbit_coupling_included": true, "bare_ionisation_energy_eV": 3.9, "bare_electron_affinity_eV": 1.87}, "film": {"formula": "Ta3I7", "space_group": "Cmce", "lattice_lengths_A": [15.132, 14.595, 12.597], "face": "(110)", "cells_in_the_ending": 1, "outer_planes_before_relaxing": "I, I at 0.4 Å, I at 1.4 Å, I at 1.8 Å (the cut goes through a plane of TaI₃, and leaves it partly filled, with I)", "on_the_relaxed_bare_face": "each element's outermost atom lies at a depth of 0.0 Å for I and 2.2 Å for Ta", "note": "The lattice lengths are the unstrained crystal's, and the bare levels the strained film's.", "hse06_gap_eV": 1.24, "r2scan_rvv10_gap_without_spin_orbit_coupling_eV": 0.93, "spin_orbit_coupling_included": true, "bare_ionisation_energy_eV": 5.82, "bare_electron_affinity_eV": 4.58}, "fit": "1 cell of Ta₃I₇(110) on 9 of Sr₂PdO₃(001), with [1-10] along [100], in 126.4 Å² and 316 atoms; the film is strained by +0.4% and −4.9% in the plane and +2.2% along its normal", "values": {"valence_offset_eV": 0.05, "conduction_offset_eV": -0.74, "work_of_separation_J_per_m2": 0.23, "shortest_distance_across_A": 2.94, "interface_dipole_eV": 1.97, "alignment": "between types I and II, as the two valence edges are nearly level"}, "standard_errors": {}, "definitions": {"valence_offset_eV": "The film's valence edge less the substrate's.", "conduction_offset_eV": "The film's conduction edge less the substrate's.", "work_of_separation_J_per_m2": "The energy to part the interface into two relaxed slabs, with the film still strained.", "shortest_distance_across_A": "The shortest distance between an atom of the substrate and one of the film.", "interface_dipole_eV": "How far joining raises the film's levels against the substrate's, from where a common vacuum level puts them."}, "search": ["the learned potential PET-MAD, with D3's dispersion, relaxed 32 placings of 2 pairs of endings, and has a work of separation of 0.32 J/m² for this one", "Sr₂PdO₃ ends, before relaxing and in one cell of its face, in SrO, PdO at 2.0 Å", "Ta₃I₇ ends, before relaxing and in one cell of its face, in I, I at 0.4 Å, I at 1.4 Å, I at 1.8 Å (the cut goes through a plane of TaI₃, and leaves it partly filled, with I)"], "other_endings": ["in the same DFT with Ta₃I₇ ending in I, I at 1.0 Å, I at 1.4 Å, TaI at 2.2 Å (the cut goes through a plane of TaI₂, and leaves it partly filled, with I), which ranks 0.03 J/m² behind: valence offset +0.05 eV, conduction offset −0.74 eV, dipole +1.32 eV and work of separation 0.17 J/m², with a bare ionisation energy of 5.17 eV for Ta₃I₇ and I–O nearest across (its joined cell's furthest atom, of I, moved 0.50 Å)"], "bonding": "shortest distance across 2.94 Å (I–O, the film's atom first); contacts within 1.17 times their covalent radii and 0.7 Å of both atoms' shortest: I–Sr 2.4 per nm² at 3.34–3.52 Å", "structure": {"cell_A": [[10.555, 0.0, 0.0], [0.0, 11.977, 0.0], [0.0, 0.0, 69.12]], "symbols": "O Sr Pd O Sr O O Sr Pd O Sr O O Sr Pd O Sr O O Sr Pd O Sr O O Sr Pd O Sr O O Sr Pd O Sr O O Sr Pd O Sr O O Sr Pd O Sr O O Sr Pd O Sr O O Sr Pd O Sr O O Sr Pd O Sr O O Sr Pd O Sr O O Sr Pd O Sr O O Sr Pd O Sr O O Sr Pd O Sr O O Sr Pd O Sr O O Sr Pd O Sr O O Sr Pd O Sr O O Sr Pd O Sr O O Sr Pd O Sr O O Sr Pd O Sr O O Sr Pd O Sr O O Sr Pd O Sr O O Sr Pd O Sr O O Sr Pd O Sr O O Sr Pd O Sr O O Sr Pd O Sr O O Sr Pd O Sr O O Sr Pd O Sr O O Sr Pd O Sr O O Sr Pd O Sr O O Sr Pd O Sr O O Sr Pd O Sr O O Sr Pd O Sr O O Sr Pd O Sr O O Sr Pd O Sr O I I I I Ta I I Ta Ta I I Ta Ta I I I I Ta I I I I Ta I I I I Ta Ta I I Ta Ta I I I I Ta I I I I Ta I I I I Ta Ta I I Ta Ta I I I I Ta I I I I Ta I I I I Ta Ta I I Ta Ta I I I I Ta I I I I Ta I I I I Ta Ta I I Ta Ta I I Ta I I I I", "substrate_atoms": 216, "positions_from_the_learned_potential_A": [[1.76, 2.0, 6.99], [3.52, 11.98, 7.13], [1.76, 1.99, 9.03], [1.75, 3.99, 8.95], [10.55, 3.99, 10.9], [1.76, 1.99, 11.08], [0.0, 3.99, 13.36], [1.76, 2.0, 13.53], [0.0, 3.99, 15.41], [0.0, 2.0, 15.41], [1.76, 2.0, 17.29], [0.0, 3.99, 17.46], [1.76, 2.0, 19.75], [3.52, 0.0, 19.92], [1.76, 2.0, 21.8], [1.76, 3.99, 21.8], [0.0, 3.99, 23.68], [1.76, 2.0, 23.85], [10.53, 11.96, 26.13], [1.82, 2.0, 26.3], [10.51, 11.97, 28.18], [0.2, 1.99, 28.19], [1.8, 2.02, 30.13], [3.48, 0.03, 30.22], [1.76, 5.99, 6.99], [3.52, 3.99, 7.13], [1.76, 5.99, 9.03], [1.75, 7.98, 8.95], [10.55, 7.98, 10.9], [1.76, 5.99, 11.08], [0.0, 7.98, 13.36], [1.76, 5.99, 13.53], [0.0, 7.98, 15.41], [0.0, 5.99, 15.41], [1.76, 5.99, 17.29], [0.0, 7.98, 17.46], [1.76, 5.99, 19.75], [3.52, 3.99, 19.92], [1.76, 5.99, 21.8], [1.76, 7.98, 21.8], [0.0, 7.98, 23.68], [1.76, 5.99, 23.85], [0.02, 4.01, 26.1], [1.81, 5.99, 26.32], [0.01, 3.99, 28.16], [0.19, 6.0, 28.27], [1.82, 5.99, 30.15], [3.54, 3.99, 30.2], [1.76, 9.98, 6.99], [3.52, 7.98, 7.13], [1.76, 9.98, 9.03], [1.75, 11.98, 8.95], [10.55, 11.98, 10.9], [1.76, 9.98, 11.08], [0.0, 11.98, 13.36], [1.76, 9.98, 13.53], [0.0, 11.98, 15.41], [0.0, 9.98, 15.41], [1.76, 9.98, 17.29], [0.0, 11.98, 17.46], [1.76, 9.98, 19.75], [3.52, 7.98, 19.92], [1.76, 9.98, 21.8], [1.76, 11.98, 21.8], [0.0, 11.98, 23.68], [1.76, 9.98, 23.85], [10.54, 7.99, 26.12], [1.67, 9.98, 26.32], [10.53, 8.0, 28.18], [10.25, 9.99, 28.28], [1.59, 10.03, 30.17], [3.53, 7.95, 30.16], [5.28, 2.0, 6.99], [7.03, 11.98, 7.13], [5.28, 1.99, 9.03], [5.27, 3.99, 8.95], [3.52, 3.99, 10.9], [5.28, 1.99, 11.08], [3.52, 3.99, 13.36], [5.28, 2.0, 13.53], [3.52, 3.99, 15.41], [3.52, 2.0, 15.41], [5.28, 2.0, 17.29], [3.52, 3.99, 17.46], [5.28, 2.0, 19.75], [7.04, 0.0, 19.92], [5.28, 2.0, 21.8], [5.28, 3.99, 21.8], [3.52, 3.99, 23.68], [5.28, 2.0, 23.85], [3.49, 11.96, 26.14], [5.33, 2.0, 26.31], [3.47, 11.97, 28.2], [3.68, 2.0, 28.21], [5.32, 2.0, 30.08], [7.0, 0.01, 30.23], [5.28, 5.99, 6.99], [7.03, 3.99, 7.13], [5.28, 5.99, 9.03], [5.27, 7.98, 8.95], [3.52, 7.98, 10.9], [5.28, 5.99, 11.08], [3.52, 7.98, 13.36], [5.28, 5.99, 13.53], [3.52, 7.98, 15.41], [3.52, 5.99, 15.41], [5.28, 5.99, 17.29], [3.52, 7.98, 17.46], [5.28, 5.99, 19.75], [7.04, 3.99, 19.92], [5.28, 5.99, 21.8], [5.28, 7.98, 21.8], [3.52, 7.98, 23.68], [5.28, 5.99, 23.85], [3.54, 4.0, 26.13], [5.35, 5.99, 26.31], [3.53, 4.0, 28.18], [3.74, 5.99, 28.22], [5.35, 5.99, 30.11], [7.04, 3.97, 30.22], [5.28, 9.98, 6.99], [7.03, 7.98, 7.13], [5.28, 9.98, 9.03], [5.27, 11.98, 8.95], [3.52, 11.98, 10.9], [5.28, 9.98, 11.08], [3.52, 11.98, 13.36], [5.28, 9.98, 13.53], [3.52, 11.98, 15.41], [3.52, 9.98, 15.41], [5.28, 9.98, 17.29], [3.52, 11.98, 17.46], [5.28, 9.98, 19.75], [7.04, 7.98, 19.92], [5.28, 9.98, 21.8], [5.28, 11.98, 21.8], [3.52, 11.98, 23.68], [5.28, 9.98, 23.85], [3.49, 8.01, 26.12], [5.19, 9.98, 26.32], [3.49, 7.98, 28.17], [3.23, 9.98, 28.31], [5.13, 9.99, 30.14], [7.01, 7.99, 30.23], [8.8, 2.0, 6.99], [10.55, 11.98, 7.13], [8.8, 1.99, 9.03], [8.79, 3.99, 8.95], [7.03, 3.99, 10.9], [8.8, 1.99, 11.08], [7.04, 3.99, 13.36], [8.8, 2.0, 13.53], [7.04, 3.99, 15.41], [7.04, 2.0, 15.41], [8.8, 2.0, 17.29], [7.04, 3.99, 17.46], [8.8, 2.0, 19.75], [10.56, 0.0, 19.92], [8.8, 2.0, 21.8], [8.8, 3.99, 21.8], [7.04, 3.99, 23.68], [8.8, 2.0, 23.85], [7.01, 11.96, 26.14], [8.85, 2.0, 26.31], [7.0, 11.97, 28.2], [7.2, 1.99, 28.2], [8.84, 2.01, 30.1], [10.51, 0.04, 30.2], [8.8, 5.99, 6.99], [10.55, 3.99, 7.13], [8.8, 5.99, 9.03], [8.79, 7.98, 8.95], [7.03, 7.98, 10.9], [8.8, 5.99, 11.08], [7.04, 7.98, 13.36], [8.8, 5.99, 13.53], [7.04, 7.98, 15.41], [7.04, 5.99, 15.41], [8.8, 5.99, 17.29], [7.04, 7.98, 17.46], [8.8, 5.99, 19.75], [10.56, 3.99, 19.92], [8.8, 5.99, 21.8], [8.8, 7.98, 21.8], [7.04, 7.98, 23.68], [8.8, 5.99, 23.85], [7.06, 4.01, 26.14], [8.86, 5.99, 26.33], [7.05, 4.0, 28.2], [7.26, 5.99, 28.28], [8.9, 6.0, 30.19], [10.55, 3.93, 30.14], [8.8, 9.98, 6.99], [10.55, 7.98, 7.13], [8.8, 9.98, 9.03], [8.79, 11.98, 8.95], [7.03, 11.98, 10.9], [8.8, 9.98, 11.08], [7.04, 11.98, 13.36], [8.8, 9.98, 13.53], [7.04, 11.98, 15.41], [7.04, 9.98, 15.41], [8.8, 9.98, 17.29], [7.04, 11.98, 17.46], [8.8, 9.98, 19.75], [10.56, 7.98, 19.92], [8.8, 9.98, 21.8], [8.8, 11.98, 21.8], [7.04, 11.98, 23.68], [8.8, 9.98, 23.85], [7.02, 7.99, 26.15], [8.71, 9.98, 26.31], [7.01, 7.99, 28.21], [6.74, 9.98, 28.28], [8.67, 9.97, 30.17], [10.52, 8.02, 30.18], [3.83, 11.79, 62.13], [1.45, 8.88, 61.86], [5.29, 8.62, 60.81], [2.88, 5.69, 60.38], [3.01, 10.11, 59.86], [1.05, 0.14, 59.62], [9.32, 8.96, 59.28], [1.36, 7.86, 59.26], [4.0, 7.54, 58.6], [4.78, 11.8, 58.48], [0.11, 5.78, 57.81], [0.77, 10.13, 57.67], [3.51, 9.75, 57.05], [6.11, 8.56, 57.09], [8.81, 11.84, 57.01], [3.86, 5.48, 56.7], [6.58, 2.69, 56.49], [1.86, 7.51, 56.47], [2.07, 11.86, 55.89], [10.35, 2.84, 55.47], [10.2, 8.84, 55.45], [7.91, 5.87, 55.07], [8.12, 1.51, 54.44], [3.44, 8.68, 54.44], [6.18, 11.47, 54.22], [1.19, 5.85, 53.93], [3.9, 2.68, 53.89], [6.5, 3.74, 53.88], [9.22, 4.17, 53.29], [9.87, 11.79, 53.08], [5.25, 5.85, 52.48], [5.89, 1.51, 52.28], [8.62, 1.93, 51.69], [0.66, 3.0, 51.68], [3.37, 11.79, 51.64], [8.93, 6.18, 51.34], [1.11, 8.97, 51.12], [6.99, 4.16, 51.12], [7.2, 11.78, 50.5], [4.87, 8.81, 50.11], [4.77, 2.82, 50.09], [2.44, 5.79, 49.7], [2.65, 10.14, 49.07], [8.53, 2.98, 49.08], [0.72, 0.19, 48.85], [6.27, 5.8, 48.56], [8.98, 8.98, 48.52], [1.02, 7.92, 48.51], [3.75, 7.49, 47.91], [4.4, 11.84, 47.71], [10.34, 5.81, 47.11], [0.42, 10.15, 46.91], [3.15, 9.73, 46.31], [5.74, 8.66, 46.3], [8.45, 11.83, 46.25], [3.46, 5.48, 45.96], [6.2, 2.69, 45.75], [1.53, 7.5, 45.75], [1.73, 11.85, 45.12], [9.96, 2.84, 44.74], [9.87, 8.84, 44.71], [7.53, 5.87, 44.33], [7.74, 1.51, 43.7], [3.06, 8.68, 43.7], [5.8, 11.47, 43.48], [0.81, 5.85, 43.19], [3.52, 2.68, 43.15], [6.11, 3.74, 43.14], [8.84, 4.17, 42.54], [9.49, 11.79, 42.34], [4.86, 5.85, 41.74], [5.51, 1.51, 41.54], [8.24, 1.93, 40.95], [0.28, 3.0, 40.94], [2.99, 11.79, 40.89], [8.54, 6.18, 40.6], [0.73, 8.97, 40.38], [6.61, 4.16, 40.38], [6.83, 11.76, 39.77], [4.54, 8.8, 39.4], [4.39, 2.81, 39.34], [2.11, 5.79, 39.03], [2.33, 10.12, 38.33], [8.14, 2.95, 38.33], [0.38, 0.19, 37.98], [5.96, 5.8, 37.85], [8.63, 9.12, 37.68], [0.69, 7.88, 37.8], [3.43, 7.45, 37.22], [4.1, 11.8, 36.93], [9.92, 5.78, 36.51], [0.22, 10.03, 36.16], [2.84, 9.64, 35.59], [5.45, 8.58, 35.56], [3.15, 5.39, 35.35], [1.18, 7.39, 35.09], [1.39, 11.76, 34.23], [9.48, 8.83, 33.93], [2.82, 8.4, 32.98], [0.28, 5.35, 33.01]], "relaxed_positions_A": [[1.76, 2.0, 6.99], [3.52, 11.98, 7.13], [1.76, 1.99, 9.03], [1.75, 3.99, 8.95], [10.55, 3.99, 10.9], [1.76, 1.99, 11.08], [0.0, 3.99, 13.36], [1.76, 2.0, 13.53], [0.0, 3.99, 15.41], [0.0, 2.0, 15.41], [1.76, 2.0, 17.29], [0.0, 3.99, 17.46], [1.76, 2.0, 19.75], [3.52, 0.0, 19.92], [1.76, 2.0, 21.8], [1.76, 3.99, 21.8], [0.0, 3.99, 23.68], [1.76, 2.0, 23.85], [10.53, 11.97, 26.12], [1.81, 2.0, 26.3], [10.52, 11.98, 28.18], [0.17, 1.99, 28.19], [1.8, 2.02, 30.09], [3.49, 0.02, 30.22], [1.76, 5.99, 6.99], [3.52, 3.99, 7.13], [1.76, 5.99, 9.03], [1.75, 7.98, 8.95], [10.55, 7.98, 10.9], [1.76, 5.99, 11.08], [0.0, 7.98, 13.36], [1.76, 5.99, 13.53], [0.0, 7.98, 15.41], [0.0, 5.99, 15.41], [1.76, 5.99, 17.29], [0.0, 7.98, 17.46], [1.76, 5.99, 19.75], [3.52, 3.99, 19.92], [1.76, 5.99, 21.8], [1.76, 7.98, 21.8], [0.0, 7.98, 23.68], [1.76, 5.99, 23.85], [0.01, 4.01, 26.1], [1.81, 5.99, 26.31], [-0.0, 3.99, 28.16], [0.16, 6.0, 28.25], [1.82, 5.98, 30.11], [3.54, 3.99, 30.21], [1.76, 9.98, 6.99], [3.52, 7.98, 7.13], [1.76, 9.98, 9.03], [1.75, 11.98, 8.95], [10.55, 11.98, 10.9], [1.76, 9.98, 11.08], [0.0, 11.98, 13.36], [1.76, 9.98, 13.53], [0.0, 11.98, 15.41], [0.0, 9.98, 15.41], [1.76, 9.98, 17.29], [0.0, 11.98, 17.46], [1.76, 9.98, 19.75], [3.52, 7.98, 19.92], [1.76, 9.98, 21.8], [1.76, 11.98, 21.8], [0.0, 11.98, 23.68], [1.76, 9.98, 23.85], [10.54, 7.99, 26.11], [1.67, 9.98, 26.31], [10.54, 8.0, 28.18], [10.28, 9.99, 28.24], [1.62, 10.03, 30.12], [3.54, 7.97, 30.2], [5.28, 2.0, 6.99], [7.03, 11.98, 7.13], [5.28, 1.99, 9.03], [5.27, 3.99, 8.95], [3.52, 3.99, 10.9], [5.28, 1.99, 11.08], [3.52, 3.99, 13.36], [5.28, 2.0, 13.53], [3.52, 3.99, 15.41], [3.52, 2.0, 15.41], [5.28, 2.0, 17.29], [3.52, 3.99, 17.46], [5.28, 2.0, 19.75], [7.04, 0.0, 19.92], [5.28, 2.0, 21.8], [5.28, 3.99, 21.8], [3.52, 3.99, 23.68], [5.28, 2.0, 23.85], [3.5, 11.96, 26.13], [5.33, 2.0, 26.31], [3.49, 11.97, 28.19], [3.67, 2.0, 28.21], [5.32, 2.0, 30.08], [7.01, 0.0, 30.23], [5.28, 5.99, 6.99], [7.03, 3.99, 7.13], [5.28, 5.99, 9.03], [5.27, 7.98, 8.95], [3.52, 7.98, 10.9], [5.28, 5.99, 11.08], [3.52, 7.98, 13.36], [5.28, 5.99, 13.53], [3.52, 7.98, 15.41], [3.52, 5.99, 15.41], [5.28, 5.99, 17.29], [3.52, 7.98, 17.46], [5.28, 5.99, 19.75], [7.04, 3.99, 19.92], [5.28, 5.99, 21.8], [5.28, 7.98, 21.8], [3.52, 7.98, 23.68], [5.28, 5.99, 23.85], [3.53, 4.0, 26.12], [5.34, 5.99, 26.31], [3.52, 4.0, 28.18], [3.73, 5.99, 28.23], [5.35, 5.98, 30.11], [7.04, 3.98, 30.22], [5.28, 9.98, 6.99], [7.03, 7.98, 7.13], [5.28, 9.98, 9.03], [5.27, 11.98, 8.95], [3.52, 11.98, 10.9], [5.28, 9.98, 11.08], [3.52, 11.98, 13.36], [5.28, 9.98, 13.53], [3.52, 11.98, 15.41], [3.52, 9.98, 15.41], [5.28, 9.98, 17.29], [3.52, 11.98, 17.46], [5.28, 9.98, 19.75], [7.04, 7.98, 19.92], [5.28, 9.98, 21.8], [5.28, 11.98, 21.8], [3.52, 11.98, 23.68], [5.28, 9.98, 23.85], [3.5, 8.0, 26.12], [5.19, 9.98, 26.31], [3.5, 7.99, 28.18], [3.26, 9.98, 28.27], [5.16, 9.99, 30.11], [7.02, 8.0, 30.24], [8.8, 2.0, 6.99], [10.55, 11.98, 7.13], [8.8, 1.99, 9.03], [8.79, 3.99, 8.95], [7.03, 3.99, 10.9], [8.8, 1.99, 11.08], [7.04, 3.99, 13.36], [8.8, 2.0, 13.53], [7.04, 3.99, 15.41], [7.04, 2.0, 15.41], [8.8, 2.0, 17.29], [7.04, 3.99, 17.46], [8.8, 2.0, 19.75], [10.56, 0.0, 19.92], [8.8, 2.0, 21.8], [8.8, 3.99, 21.8], [7.04, 3.99, 23.68], [8.8, 2.0, 23.85], [7.02, 11.97, 26.13], [8.84, 2.0, 26.3], [7.01, 11.97, 28.2], [7.18, 1.99, 28.21], [8.84, 2.0, 30.08], [10.52, 0.02, 30.21], [8.8, 5.99, 6.99], [10.55, 3.99, 7.13], [8.8, 5.99, 9.03], [8.79, 7.98, 8.95], [7.03, 7.98, 10.9], [8.8, 5.99, 11.08], [7.04, 7.98, 13.36], [8.8, 5.99, 13.53], [7.04, 7.98, 15.41], [7.04, 5.99, 15.41], [8.8, 5.99, 17.29], [7.04, 7.98, 17.46], [8.8, 5.99, 19.75], [10.56, 3.99, 19.92], [8.8, 5.99, 21.8], [8.8, 7.98, 21.8], [7.04, 7.98, 23.68], [8.8, 5.99, 23.85], [7.05, 4.0, 26.13], [8.85, 5.99, 26.32], [7.04, 4.0, 28.2], [7.23, 5.99, 28.27], [8.9, 6.0, 30.15], [10.55, 3.95, 30.15], [8.8, 9.98, 6.99], [10.55, 7.98, 7.13], [8.8, 9.98, 9.03], [8.79, 11.98, 8.95], [7.03, 11.98, 10.9], [8.8, 9.98, 11.08], [7.04, 11.98, 13.36], [8.8, 9.98, 13.53], [7.04, 11.98, 15.41], [7.04, 9.98, 15.41], [8.8, 9.98, 17.29], [7.04, 11.98, 17.46], [8.8, 9.98, 19.75], [10.56, 7.98, 19.92], [8.8, 9.98, 21.8], [8.8, 11.98, 21.8], [7.04, 11.98, 23.68], [8.8, 9.98, 23.85], [7.02, 7.98, 26.14], [8.71, 9.98, 26.3], [7.02, 7.99, 28.21], [6.77, 9.98, 28.25], [8.69, 9.98, 30.13], [10.53, 8.02, 30.19], [3.83, 11.77, 62.14], [1.46, 8.86, 61.88], [5.3, 8.6, 60.82], [2.89, 5.67, 60.39], [3.02, 10.09, 59.87], [1.05, 0.12, 59.63], [9.33, 8.94, 59.3], [1.36, 7.84, 59.27], [4.01, 7.52, 58.61], [4.78, 11.78, 58.49], [0.11, 5.76, 57.83], [0.77, 10.11, 57.68], [3.52, 9.73, 57.07], [6.12, 8.54, 57.1], [8.82, 11.82, 57.02], [3.86, 5.46, 56.71], [6.59, 2.67, 56.5], [1.87, 7.49, 56.48], [2.08, 11.84, 55.9], [10.36, 2.82, 55.48], [10.21, 8.82, 55.46], [7.92, 5.85, 55.08], [8.13, 1.49, 54.45], [3.45, 8.66, 54.45], [6.19, 11.45, 54.23], [1.2, 5.83, 53.94], [3.91, 2.66, 53.9], [6.5, 3.72, 53.89], [9.23, 4.15, 53.3], [9.88, 11.77, 53.09], [5.25, 5.83, 52.5], [5.9, 1.48, 52.29], [8.63, 1.91, 51.7], [0.67, 2.98, 51.69], [3.38, 11.77, 51.65], [8.93, 6.16, 51.35], [1.12, 8.95, 51.14], [7.0, 4.13, 51.13], [7.21, 11.76, 50.51], [4.88, 8.79, 50.12], [4.78, 2.8, 50.1], [2.45, 5.77, 49.71], [2.66, 10.12, 49.08], [8.54, 2.96, 49.09], [0.73, 0.17, 48.87], [6.28, 5.78, 48.58], [8.99, 8.96, 48.53], [1.03, 7.9, 48.52], [3.76, 7.47, 47.93], [4.41, 11.82, 47.72], [10.34, 5.79, 47.12], [0.43, 10.13, 46.92], [3.16, 9.71, 46.33], [5.75, 8.64, 46.31], [8.46, 11.81, 46.27], [3.47, 5.46, 45.98], [6.21, 2.67, 45.76], [1.54, 7.48, 45.77], [1.74, 11.83, 45.13], [9.97, 2.82, 44.75], [9.87, 8.81, 44.72], [7.54, 5.85, 44.34], [7.75, 1.49, 43.71], [3.07, 8.66, 43.71], [5.81, 11.45, 43.49], [0.82, 5.83, 43.2], [3.53, 2.66, 43.16], [6.12, 3.72, 43.15], [8.85, 4.15, 42.56], [9.5, 11.77, 42.35], [4.87, 5.83, 41.76], [5.52, 1.48, 41.55], [8.25, 1.91, 40.96], [0.29, 2.98, 40.95], [2.99, 11.77, 40.91], [8.55, 6.16, 40.61], [0.74, 8.95, 40.39], [6.62, 4.13, 40.39], [6.83, 11.76, 39.78], [4.55, 8.8, 39.39], [4.4, 2.8, 39.36], [2.13, 5.78, 39.04], [2.32, 10.1, 38.33], [8.14, 2.93, 38.34], [0.37, 0.16, 38.02], [5.95, 5.79, 37.87], [8.64, 9.07, 37.71], [0.71, 7.87, 37.8], [3.45, 7.44, 37.22], [4.08, 11.79, 36.92], [9.92, 5.76, 36.52], [0.19, 10.03, 36.17], [2.82, 9.62, 35.6], [5.46, 8.56, 35.53], [3.14, 5.37, 35.36], [1.17, 7.38, 35.1], [1.35, 11.77, 34.27], [9.47, 8.81, 33.98], [2.75, 8.43, 32.99], [0.29, 5.4, 33.02]], "largest_force_eV_per_A": 0.024}, "notes_on_the_results": {"warnings": ["Ta₃I₇'s bare levels, and so the dipole, are those of its partly filled plane, and may be far from a real surface's. So may the line-up, where the crystals hardly bond."]}, "run_times": ["structure search with the learned potential PET-MAD and D3 (316 atoms): 803 s on 16 vCPUs (AMD EPYC).", "r²SCAN+rVV10 potentials and edges of a bulk crystal in our DFT code, 2 runs (6 to 40 atoms): 5 to 30 s each on 16 vCPUs (AMD EPYC, Intel Xeon).", "HSE06 band edges of a bulk crystal in our DFT code (6 atoms): 12 s on 16 vCPUs (AMD EPYC).", "HSE06 band edges of a bulk crystal in our DFT code (40 atoms): 36 s on 60 vCPUs (AMD EPYC).", "r²SCAN+rVV10 relaxation of a slab in our DFT code, 2 runs (316 atoms): 1,634 to 3,313 s each on 60 vCPUs (Intel Xeon).", "r²SCAN+rVV10 single point of a slab in our DFT code, 2 runs (316 atoms): 822 to 863 s each on 60 vCPUs (Intel Xeon).", "r²SCAN+rVV10 relaxation of a slab in our DFT code, 3 runs (100 to 216 atoms): 274 to 1,138 s each on 16 vCPUs (Intel Xeon).", "r²SCAN+rVV10 single point of a slab in our DFT code, 3 runs (100 to 216 atoms): 151 to 319 s each on 16 vCPUs (Intel Xeon)."]}